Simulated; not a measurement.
{"property": "migration barrier, by several methods", "host": "AlAs", "host_structure": "zinc-blende", "defect": "interstitial Cr", "charge": 1, "unpaired_electrons": 5, "definition": "The highest point of the lowest path that was found on which the guest can travel without end in at least one direction, counted from the defect's lowest form (a form is a relaxed local minimum), at a fixed charge and spin. As for diffusion in equilibrium, the path needn't pass through that form, though a guest that starts there has to get out of it first. The guest may take a host atom's site while that atom stays beside it (within 3.3 Å for the lowest form, unless the path has a lower one, and about 4.7 Å on the way, or 0.3 Å more in the larger cell). It leaves out the energy to form the defect, and any trapping at others. That path is r²SCAN's, for travel in all three dimensions. A rough first look in r²SCAN tried the charges +3, +2, +1 and 0. This one was taken as the lowest of those over part of the gap. It needn't be the stable one at a given Fermi level.", "in_every_method": "The structures are r²SCAN's, in fixed supercells on the host's r²SCAN lattice, and the other methods' values are at those. A method shares the doubts of those that it builds on. There is no zero-point, thermal or spin–orbit term, and the two functionals have no added dispersion term. The number of unpaired electrons is held. A charged cell has a uniform background, and no correction, which would nearly cancel in a barrier.", "check_against_measurements": "The measured barriers were of guests and vacancies, mostly in silicon, all under 2.1 eV, and none of a halogen. RPA+ and CCSD(T) came no nearer than r²SCAN. The search can miss a lower form or path, which no later method would mend, and a measured barrier can include trapping or be along a harder direction.", "methods": [{"method": "r²SCAN", "program": "dft", "how": "Plane-wave PAW DFT, on the host's r²SCAN lattice, with the supercell fixed and all atoms free. Forms were relaxed from many starts and joined by climbing-image elastic bands, in r²SCAN at 420 eV, in 64 sites with 2×2×2 k-points. The search then went on from its low forms and hops in 216 sites with one mean-value k-point. In all it took 45 relaxations and 10 bands in r²SCAN. r²SCAN's barrier is from single points on the deciding structures, at 520 eV with 2×2×2 k-points. Those runs were made earlier, and aren't among the times below.", "known_error": "It missed 20 measured barriers in covalent semiconductors by 0.11 eV on average (at worst 0.75 too low).", "barrier_eV": 0.73}, {"method": "HSE06", "program": "dft", "how": "r²SCAN's value, plus the change from r²SCAN to HSE06 in self-consistent single points, in 64 sites at 520 eV with 2×2×2 k-points.", "known_error": "It missed 20 measured barriers in covalent semiconductors by 0.14 eV on average (at worst 0.76 too low).", "barrier_eV": 0.71}, {"method": "RPA+ on r²SCAN's orbitals", "program": "dft", "how": "r²SCAN's value, plus the change from r²SCAN to exact exchange with random-phase correlation and a local short-range correction, evaluated once on r²SCAN's orbitals. That is for the whole cell of 64 sites at 500 eV, without the cores' correlation, at the one k-point (½, ½, 0).", "known_error": "It missed 19 measured barriers in covalent semiconductors by 0.11 eV on average (at worst 0.78 too low). Another k-point moved its change by up to 0.24 eV in a test with a small gap, and by 0.03 or less in four others.", "barrier_eV": 0.75, "each_run_with_its_scf": ["24.6 minutes on 32 vCPUs, with 23 GiB", "22.8 minutes on 32 vCPUs, with 23 GiB"]}, {"method": "RPA+ on HSE06's orbitals", "program": "dft", "how": "HSE06's value, plus the change from HSE06 to exact exchange with random-phase correlation and a local short-range correction, evaluated once on HSE06's orbitals. That is for the whole cell of 64 sites at 500 eV, without the cores' correlation, at the one k-point (½, ½, 0).", "known_error": "It missed 20 measured barriers in covalent semiconductors by 0.11 eV on average (at worst 0.77 too low). Other k-points moved its change by up to 0.05 eV in five hops in Si and Ge.", "barrier_eV": 0.74, "each_run_with_its_scf": ["31.1 minutes on 32 vCPUs, with 36 GiB", "31.1 minutes on 32 vCPUs, with 36 GiB"]}, {"method": "CCSD(T) embedded in RPA+", "program": "dft", "how": "The value in RPA+ on HSE06's orbitals, plus the change when coupled cluster with singles, doubles and perturbative triples replaces it for a region around the defect, in the same cell and at the same k-point. It keeps about 8 to 11 virtual natural orbitals for each occupied one, with an MP2 correction for more. The rest of the crystal stays in RPA+.", "known_error": "It missed 20 measured barriers in covalent semiconductors by 0.11 eV on average (at worst 0.73 too low). A larger region or more virtual orbitals moved it by up to 0.03 eV in five simple closed-shell hops.", "why_null": "It wasn't run, since a region of whole shells, with all the nearest neighbours of the atoms that change, would have over about 33 occupied orbitals, the limit that was set for these machines' memory.", "barrier_eV": null}], "structures": {"about": "r²SCAN's places in the smaller cell, in Å, of the atoms near the change, at the minimum and then at the saddle, where like atoms are paired by nearness. The saddle needn't lie beside the minimum, so the arrows needn't show a single hop, and an atom's periodic image may be nearer to the guest than the place that is shown.", "unit_cell_ang": [[5.678, 0.0, 0.0], [0.0, 5.678, 0.0], [0.0, 0.0, 5.678]], "supercell_ang": [[0.0, -11.356, 0.0], [-11.356, 0.0, 0.0], [0.0, 0.0, -11.356]], "atoms": ["Cr 0.00 0.00 0.00 → -0.74 0.74 0.74", "As -1.46 1.46 -1.47 → -1.46 1.46 -1.52", "As -1.46 -1.47 1.46 → -1.46 -1.52 1.46", "As 1.47 1.47 1.46 → 1.52 1.46 1.46", "As 1.47 -1.47 -1.47 → 1.39 -1.39 -1.40", "Al -2.90 0.00 0.00 → -3.02 -0.08 -0.08", "Al 0.00 2.90 0.00 → 0.08 3.02 -0.08", "Al 0.00 0.00 2.89 → 0.08 -0.08 3.02", "Al 2.90 0.00 0.00 → 2.87 0.00 0.00", "Al 0.00 -2.90 0.00 → 0.00 -2.87 0.00", "Al 0.00 0.00 -2.90 → 0.00 0.00 -2.87"]}, "run_times": ["r²SCAN single point, in the DFT code, 2 runs (65 atoms): 48 to 60 s each on 16 vCPUs (AMD EPYC).", "HSE06 single point, in the DFT code, 2 runs (65 atoms): 271 to 285 s each on 16 vCPUs (AMD EPYC).", "RPA+ single point on r²SCAN's orbitals, in the DFT code, 2 runs (65 atoms): 1,367 to 1,475 s each on 32 vCPUs (AMD EPYC).", "RPA+ single point on HSE06's orbitals, in the DFT code, 2 runs (65 atoms): 1,865 to 1,866 s each on 32 vCPUs (AMD EPYC)."]}